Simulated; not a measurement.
{"material": "P6₃mc AlN(10-10) on Pmn2₁ Cu₂HgSiS₄(110)", "family": "junctions of semiconductors and insulators", "design": {"substrate": "Cu2HgSiS4", "film": "AlN", "fit": 1}, "method": "One abrupt interface between two stoichiometric slabs in vacuum, at 0 K, with the film strained to the substrate. Each crystal was relaxed beforehand in r²SCAN+rVV10 in VASP. The learned potential PET-MAD ranked its faces and endings, and with D3 chose the arrangement, and but for a ferromagnet set the film's thinning and inner displacements and each slab's far face, which DFT holds as they are. r²SCAN+rVV10 in our DFT code (PAW, 480 eV, dipole correction) relaxed up to 6 Å on each side of the interface, and the same atoms of each slab alone, for up to three pairs of endings. The values are those of the pair with the highest work of separation less what its two cuts cost in the potential. Band edges are those of the unstrained bulk crystals in HSE06, plus any spin–orbit shift from r²SCAN in VASP, lined up by the atoms' potentials in each slab's middle, and followed to the interface along any field there.", "check_against_measurements": {"summary": "The valence offsets were compared with published measurements on 103 pairs, whatever face was measured, and the conduction offsets on 40, many of them derived from measured gaps. They were 0.91 and 0.93 eV off (root mean square). Half of the valence offsets were within 0.38 eV, but 19 missed by over 1 eV, and the worst by 3.9 eV. Sorted afterwards, those with a face that is said to be made neutral by a partly filled plane, or with a warning of a field, did no better than predicting no change, and those with a gap of over 6 eV were about 1.2 eV off. The work and the dipole are unchecked. About a fifth of the library was added after this comparison: most of its magnets, ordered alloys and semimetals, every crystal of over 24 atoms, and those with Pr, Nd or a noble gas.", "properties": {"valence offset": {"bar": "missed, with a mean error in a change of 0.92 eV, against a bar of 0.35 and 1.76 for predicting no change", "least_change_taken_as_resolved": "0.95 eV"}, "conduction offset": {"bar": "missed, with a mean error in a change of 0.70 eV, against a bar of 0.35 and 1.42 for predicting no change", "least_change_taken_as_resolved": "0.95 eV"}}}, "warnings": ["Nothing tests whether the two crystals would react, or whether this interface could be grown. Other faces, endings or oxygen contents can give very different values."], "substrate": {"formula": "Cu2HgSiS4", "space_group": "Pmn2_1", "lattice_lengths_A": [7.58, 6.42, 6.249], "face": "(110)", "cells_in_the_ending": 1, "outer_planes_before_relaxing": "HgS, CuS at 0.4 Å, CuS at 1.2 Å, SiS at 1.7 Å", "hse06_gap_eV": 1.64, "spin_orbit_coupling_included": true, "bare_ionisation_energy_eV": 5.7, "bare_electron_affinity_eV": 4.06}, "film": {"formula": "AlN", "space_group": "P6_3mc", "lattice_lengths_A": [3.102, 3.102, 4.972], "face": "(10-10)", "cells_in_the_ending": 1, "outer_planes_before_relaxing": "AlN, AlN at 0.9 Å, AlN at 2.7 Å", "hse06_gap_eV": 5.64, "spin_orbit_coupling_included": false, "bare_ionisation_energy_eV": 6.85, "bare_electron_affinity_eV": 1.21}, "fit": "4 cells of AlN(10-10) on 1 of Cu₂HgSiS₄(110), with [1-210] along [001], in 62.1 Å² and 192 atoms; the film is strained by +0.7% and −0.1% in the plane and −0.2% along its normal", "values": {"valence_offset_eV": -1.92, "conduction_offset_eV": 2.09, "work_of_separation_J_per_m2": 0.9, "shortest_distance_across_A": 1.98, "interface_dipole_eV": -0.77, "alignment": "straddling (type I), with the lower conduction edge in Cu₂HgSiS₄ and the higher valence edge in Cu₂HgSiS₄"}, "standard_errors": {}, "definitions": {"valence_offset_eV": "The film's valence edge less the substrate's.", "conduction_offset_eV": "The film's conduction edge less the substrate's.", "work_of_separation_J_per_m2": "The energy to part the interface into two relaxed slabs, with the film still strained.", "shortest_distance_across_A": "The shortest distance between an atom of the substrate and one of the film.", "interface_dipole_eV": "How far joining raises the film's levels against the substrate's, from where a common vacuum level puts them."}, "search": ["the learned potential PET-MAD, with D3's dispersion, relaxed 32 placings, and has a work of separation of 0.96 J/m² for this one", "Cu₂HgSiS₄ ends, before relaxing and in one cell of its face, in HgS, CuS at 0.4 Å, CuS at 1.2 Å, SiS at 1.7 Å", "AlN ends, before relaxing and in one cell of its face, in AlN, AlN at 0.9 Å, AlN at 2.7 Å"], "other_endings": [], "bonding": "shortest distance across 1.98 Å (N–Cu, the film's atom first); contacts within 1.17 times their covalent radii and 0.7 Å of both atoms' shortest: N–Cu 3.2 per nm² at 1.98–2.01 Å, N–Hg 1.6 per nm² at 2.20 Å, Al–S 3.2 per nm² at 2.38 Å, Al–Cu 3.2 per nm² at 2.48–2.66 Å, Al–Hg 1.6 per nm² at 2.86 Å", "structure": {"cell_A": [[6.249, 0.0, 0.0], [0.0, 9.933, 0.0], [0.0, 0.0, 56.0]], "symbols": "Hg S Cu S Cu S Si S S Si S Cu S Cu S Hg Hg S Cu S Cu S Si S S Si S Cu S Cu S Hg Hg S Cu S Cu S Si S S Si S Cu S Cu S Hg Hg S Cu S Cu S Si S S Si S Cu S Cu S Hg Hg S Cu S Cu S Si S S Si S Cu S Cu S Hg Al N Al N Al N Al N Al N Al N Al N Al N Al N Al N Al N Al N Al N Al N Al N Al N Al N Al N Al N Al N Al N Al N Al N Al N Al N Al N Al N Al N Al N Al N Al N Al N Al N Al N Al N Al N Al N Al N Al N Al N Al N Al N Al N Al N Al N Al N Al N Al N Al N Al N Al N Al N Al N Al N Al N Al N", "substrate_atoms": 80, "positions_from_the_learned_potential_A": [[0.29, 6.78, 7.46], [2.65, 6.35, 6.94], [3.24, 8.27, 7.93], [5.32, 8.93, 7.44], [0.27, 3.07, 8.73], [2.36, 3.08, 8.05], [3.09, 4.98, 8.53], [5.25, 4.91, 8.63], [2.05, 9.69, 9.14], [6.17, 9.51, 9.31], [5.31, 1.48, 9.68], [3.02, 1.75, 9.75], [2.29, 5.67, 10.43], [0.01, 5.9, 10.45], [5.7, 8.1, 10.87], [3.15, 8.06, 10.89], [0.06, 2.35, 11.9], [2.58, 2.3, 11.91], [3.13, 4.49, 12.2], [5.4, 4.72, 12.27], [0.01, 8.82, 12.95], [2.28, 8.92, 13.17], [3.1, 0.94, 13.48], [5.23, 0.81, 13.63], [2.11, 5.47, 13.99], [6.22, 5.34, 14.15], [5.4, 7.29, 14.45], [3.13, 7.4, 14.67], [2.28, 1.57, 15.35], [0.01, 1.8, 15.42], [5.7, 4.0, 15.73], [3.17, 3.95, 15.79], [0.04, 8.12, 16.74], [2.58, 8.07, 16.79], [3.13, 0.34, 17.1], [5.4, 0.57, 17.17], [0.01, 4.67, 17.85], [2.28, 4.77, 18.07], [3.1, 6.73, 18.38], [5.23, 6.6, 18.53], [2.11, 1.32, 18.89], [6.22, 1.19, 19.04], [5.4, 3.14, 19.35], [3.13, 3.25, 19.57], [2.28, 7.35, 20.25], [0.01, 7.58, 20.32], [5.7, 9.78, 20.63], [3.17, 9.74, 20.69], [0.04, 3.97, 21.63], [2.58, 3.92, 21.69], [3.13, 6.12, 22.0], [5.4, 6.35, 22.07], [0.01, 0.52, 22.75], [2.28, 0.63, 22.97], [3.1, 2.58, 23.28], [5.23, 2.45, 23.43], [2.11, 7.11, 23.79], [6.22, 6.98, 23.94], [5.4, 8.93, 24.25], [3.13, 9.03, 24.47], [2.28, 3.2, 25.15], [0.01, 3.43, 25.22], [5.73, 5.67, 25.55], [3.21, 5.56, 25.53], [0.03, 9.63, 26.59], [2.57, 9.64, 26.65], [3.12, 1.98, 26.94], [5.4, 2.12, 26.86], [0.02, 6.48, 27.66], [2.27, 6.21, 27.77], [3.02, 8.14, 28.14], [5.13, 8.32, 28.56], [2.07, 2.95, 28.76], [6.08, 3.08, 28.64], [5.21, 4.92, 28.94], [3.21, 4.66, 30.17], [1.9, 8.5, 29.91], [5.66, 9.54, 30.37], [5.41, 1.9, 30.23], [2.45, 1.14, 30.34], [4.23, 0.74, 48.87], [4.23, 2.49, 49.06], [2.66, 3.08, 48.3], [2.66, 4.97, 48.25], [2.66, 0.63, 46.4], [2.67, 2.52, 46.43], [1.1, 3.09, 45.56], [1.1, 4.99, 45.56], [4.23, 0.62, 43.76], [4.23, 2.52, 43.76], [2.67, 3.1, 42.87], [2.67, 5.0, 42.87], [2.67, 0.62, 41.08], [2.67, 2.52, 41.08], [1.1, 3.1, 40.19], [1.1, 5.0, 40.19], [4.23, 0.62, 38.4], [4.23, 2.52, 38.39], [2.67, 3.1, 37.51], [2.67, 5.0, 37.51], [2.66, 0.62, 35.73], [2.66, 2.52, 35.71], [1.09, 3.13, 34.85], [1.13, 5.01, 34.81], [4.26, 0.63, 33.09], [4.24, 2.51, 33.08], [2.67, 3.19, 32.41], [2.69, 4.97, 32.08], [4.23, 5.71, 48.87], [4.23, 7.46, 49.06], [2.66, 8.04, 48.3], [2.66, 0.01, 48.25], [2.66, 5.6, 46.4], [2.67, 7.49, 46.43], [1.1, 8.06, 45.56], [1.1, 0.03, 45.56], [4.23, 5.59, 43.76], [4.23, 7.49, 43.76], [2.67, 8.07, 42.87], [2.67, 0.04, 42.87], [2.67, 5.59, 41.08], [2.67, 7.49, 41.08], [1.1, 8.07, 40.19], [1.1, 0.04, 40.19], [4.23, 5.59, 38.4], [4.23, 7.49, 38.39], [2.67, 8.07, 37.51], [2.67, 0.04, 37.51], [2.67, 5.58, 35.72], [2.66, 7.48, 35.71], [1.12, 8.06, 34.85], [1.1, 0.03, 34.86], [4.24, 5.56, 32.97], [4.16, 7.46, 32.98], [2.64, 8.17, 32.14], [2.68, 0.11, 32.28], [1.1, 0.74, 48.87], [1.1, 2.49, 49.06], [5.79, 3.08, 48.3], [5.79, 4.97, 48.25], [5.79, 0.63, 46.4], [5.79, 2.52, 46.43], [4.23, 3.09, 45.56], [4.23, 4.99, 45.56], [1.1, 0.62, 43.76], [1.1, 2.52, 43.76], [5.79, 3.1, 42.87], [5.79, 5.0, 42.87], [5.79, 0.62, 41.08], [5.79, 2.52, 41.08], [4.23, 3.1, 40.19], [4.23, 5.0, 40.19], [1.1, 0.62, 38.4], [1.1, 2.52, 38.39], [5.79, 3.1, 37.51], [5.79, 5.0, 37.51], [5.79, 0.61, 35.74], [5.79, 2.51, 35.72], [4.24, 3.13, 34.87], [4.22, 5.02, 34.82], [1.07, 0.62, 33.09], [1.08, 2.51, 33.03], [5.76, 3.19, 32.19], [5.8, 4.99, 32.23], [1.1, 5.71, 48.87], [1.1, 7.46, 49.06], [5.79, 8.04, 48.3], [5.79, 0.01, 48.25], [5.79, 5.6, 46.4], [5.79, 7.49, 46.43], [4.23, 8.06, 45.56], [4.23, 0.03, 45.56], [1.1, 5.59, 43.76], [1.1, 7.49, 43.76], [5.79, 8.07, 42.87], [5.79, 0.04, 42.87], [5.79, 5.59, 41.08], [5.79, 7.49, 41.08], [4.23, 8.07, 40.19], [4.23, 0.04, 40.19], [1.1, 5.59, 38.4], [1.1, 7.49, 38.39], [5.79, 8.07, 37.51], [5.79, 0.04, 37.51], [5.8, 5.58, 35.69], [5.79, 7.48, 35.68], [4.21, 8.06, 34.84], [4.23, 0.02, 34.86], [1.11, 5.55, 32.94], [1.15, 7.46, 33.01], [5.79, 8.04, 32.37], [5.79, 9.85, 32.3]], "relaxed_positions_A": [[0.29, 6.78, 7.46], [2.65, 6.35, 6.94], [3.24, 8.27, 7.93], [5.32, 8.93, 7.44], [0.27, 3.07, 8.73], [2.36, 3.08, 8.05], [3.09, 4.98, 8.53], [5.25, 4.91, 8.63], [2.05, 9.69, 9.14], [6.17, 9.51, 9.31], [5.31, 1.48, 9.68], [3.02, 1.75, 9.75], [2.29, 5.67, 10.43], [0.01, 5.9, 10.45], [5.7, 8.1, 10.87], [3.15, 8.06, 10.89], [0.06, 2.35, 11.9], [2.58, 2.3, 11.91], [3.13, 4.49, 12.2], [5.4, 4.72, 12.27], [0.01, 8.82, 12.95], [2.28, 8.92, 13.17], [3.1, 0.94, 13.48], [5.23, 0.81, 13.63], [2.11, 5.47, 13.99], [6.22, 5.34, 14.15], [5.4, 7.29, 14.45], [3.13, 7.4, 14.67], [2.28, 1.57, 15.35], [0.01, 1.8, 15.42], [5.7, 4.0, 15.73], [3.17, 3.95, 15.79], [0.04, 8.12, 16.74], [2.58, 8.07, 16.79], [3.13, 0.34, 17.1], [5.4, 0.57, 17.17], [0.01, 4.67, 17.85], [2.28, 4.77, 18.07], [3.1, 6.73, 18.38], [5.23, 6.6, 18.53], [2.11, 1.32, 18.89], [6.22, 1.19, 19.04], [5.4, 3.14, 19.35], [3.13, 3.25, 19.57], [2.28, 7.35, 20.25], [0.01, 7.58, 20.32], [5.7, 9.78, 20.63], [3.17, 9.74, 20.69], [0.04, 3.97, 21.63], [2.58, 3.92, 21.69], [3.13, 6.12, 22.0], [5.4, 6.35, 22.07], [0.01, 0.52, 22.75], [2.28, 0.63, 22.97], [3.1, 2.58, 23.28], [5.23, 2.45, 23.43], [2.11, 7.11, 23.79], [6.22, 6.98, 23.94], [5.4, 8.93, 24.25], [3.13, 9.03, 24.47], [2.28, 3.2, 25.15], [0.01, 3.43, 25.22], [5.73, 5.66, 25.55], [3.22, 5.56, 25.53], [0.03, 9.62, 26.57], [2.57, 9.66, 26.65], [3.13, 2.01, 26.94], [5.42, 2.13, 26.87], [0.01, 6.48, 27.66], [2.27, 6.23, 27.77], [3.03, 8.16, 28.13], [5.14, 8.32, 28.55], [2.09, 2.95, 28.77], [6.09, 3.09, 28.65], [5.22, 4.92, 28.97], [3.1, 4.6, 30.18], [1.92, 8.5, 29.91], [5.7, 9.52, 30.38], [5.43, 1.89, 30.25], [2.46, 1.14, 30.37], [4.22, 0.75, 48.9], [4.22, 2.5, 49.09], [2.66, 3.08, 48.33], [2.66, 4.98, 48.28], [2.66, 0.64, 46.43], [2.66, 2.52, 46.46], [1.1, 3.1, 45.59], [1.1, 5.0, 45.59], [4.22, 0.63, 43.79], [4.23, 2.52, 43.79], [2.66, 3.11, 42.9], [2.66, 5.01, 42.9], [2.66, 0.63, 41.11], [2.66, 2.52, 41.11], [1.1, 3.11, 40.22], [1.1, 5.01, 40.22], [4.22, 0.63, 38.43], [4.23, 2.52, 38.42], [2.66, 3.11, 37.54], [2.66, 5.01, 37.54], [2.66, 0.63, 35.75], [2.66, 2.53, 35.74], [1.09, 3.13, 34.87], [1.12, 5.02, 34.84], [4.26, 0.63, 33.1], [4.24, 2.51, 33.1], [2.67, 3.17, 32.38], [2.69, 4.96, 32.11], [4.22, 5.71, 48.9], [4.22, 7.47, 49.09], [2.66, 8.05, 48.33], [2.66, 0.01, 48.28], [2.66, 5.6, 46.43], [2.66, 7.49, 46.46], [1.1, 8.06, 45.59], [1.1, 0.03, 45.59], [4.22, 5.59, 43.79], [4.23, 7.49, 43.79], [2.66, 8.08, 42.9], [2.66, 0.04, 42.9], [2.66, 5.59, 41.11], [2.66, 7.49, 41.11], [1.1, 8.08, 40.22], [1.1, 0.04, 40.22], [4.22, 5.59, 38.43], [4.23, 7.49, 38.42], [2.66, 8.08, 37.54], [2.66, 0.04, 37.54], [2.66, 5.59, 35.74], [2.66, 7.49, 35.74], [1.11, 8.06, 34.86], [1.1, 0.03, 34.89], [4.24, 5.56, 32.98], [4.16, 7.47, 33.01], [2.64, 8.17, 32.16], [2.67, 0.11, 32.31], [1.1, 0.75, 48.9], [1.1, 2.5, 49.09], [5.79, 3.08, 48.33], [5.79, 4.98, 48.28], [5.79, 0.64, 46.43], [5.79, 2.52, 46.46], [4.22, 3.1, 45.59], [4.22, 5.0, 45.59], [1.1, 0.63, 43.79], [1.1, 2.52, 43.79], [5.79, 3.11, 42.9], [5.79, 5.01, 42.9], [5.79, 0.63, 41.11], [5.79, 2.52, 41.11], [4.23, 3.11, 40.22], [4.22, 5.01, 40.22], [1.1, 0.63, 38.43], [1.1, 2.52, 38.42], [5.79, 3.11, 37.54], [5.79, 5.01, 37.54], [5.79, 0.62, 35.76], [5.79, 2.52, 35.75], [4.23, 3.14, 34.89], [4.21, 5.02, 34.85], [1.07, 0.63, 33.1], [1.08, 2.51, 33.06], [5.77, 3.19, 32.21], [5.8, 4.99, 32.26], [1.1, 5.71, 48.9], [1.1, 7.47, 49.09], [5.79, 8.05, 48.33], [5.79, 0.01, 48.28], [5.79, 5.6, 46.43], [5.79, 7.49, 46.46], [4.22, 8.06, 45.59], [4.22, 0.03, 45.59], [1.1, 5.59, 43.79], [1.1, 7.49, 43.79], [5.79, 8.08, 42.9], [5.79, 0.04, 42.9], [5.79, 5.59, 41.11], [5.79, 7.49, 41.11], [4.23, 8.08, 40.22], [4.22, 0.04, 40.22], [1.1, 5.59, 38.43], [1.1, 7.49, 38.42], [5.79, 8.08, 37.54], [5.79, 0.04, 37.54], [5.79, 5.58, 35.72], [5.78, 7.49, 35.72], [4.21, 8.07, 34.86], [4.22, 0.03, 34.89], [1.11, 5.55, 32.96], [1.15, 7.46, 33.03], [5.78, 8.03, 32.36], [5.79, 9.84, 32.34]], "largest_force_eV_per_A": 0.056}, "run_times": ["structure search with the learned potential PET-MAD and D3 (192 atoms): 309 s on 16 vCPUs (AMD EPYC).", "r²SCAN+rVV10 potentials and edges of a bulk crystal in our DFT code, 2 runs (4 to 16 atoms): 4 to 8 s each on 16 vCPUs (AMD EPYC).", "HSE06 band edges of a bulk crystal in our DFT code, 2 runs (4 to 16 atoms): 8 to 9 s each on 16 vCPUs (AMD EPYC, Intel Xeon).", "r²SCAN+rVV10 relaxation of a slab in our DFT code, 3 runs (80 to 192 atoms): 47 to 785 s each on 16 vCPUs (AMD EPYC, Intel Xeon).", "r²SCAN+rVV10 single point of a slab in our DFT code, 3 runs (80 to 192 atoms): 13 to 177 s each on 16 vCPUs (AMD EPYC, Intel Xeon)."]}